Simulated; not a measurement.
{"reaction": "MoCp(CO)2(NO) + HCl → MoCl(CO)2(NO) + CpH", "what": "Protolysis in the gas: the Cl of HCl takes the place of Cp on Mo, and that leaves with its H.", "abbreviations": {"CpH": "cyclopentadiene, C5H6", "Cp": "cyclopentadienyl, C5H5"}, "about": "One reaction of two uncharged molecules in the gas. The first is a precursor for atomic layer or chemical vapour deposition, a fragment of one or the product of its earlier exchanges, and the other a co-reactant, etchant, by-product or radical that it may meet. Such reactions run where doses overlap, and are only analogues of those on a surface. The reaction was listed by rule, so the same pair may react faster in another way, and its molecules may never have been made. Each is taken as a monomer, though some, such as BH3 and many of Al's, dimerise. Formulas show which atoms are joined, and no multiple bonds.", "method": {"program": "PySCF 2.15.1, in Gaussian basis sets with density fitting. Elements beyond Kr have scalar-relativistic core potentials, and lighter ones no relativity.", "search": "The learned potential OrbMol-v2 searched each molecule's shapes, conformers and spins. It sought the path from random guesses with the bonds half made, and by drawing the free molecules together, and followed each saddle down on both sides. Isomers of one complex are taken to interconvert freely.", "structures": "The lowest few forms of each molecule and the lowest path's saddles were relaxed in ωB97X-D3(BJ), in def2-TZVP with def2-SVP on C and H. So were that path's intermediates, and the reactants' complex and the deepest one where the potential binds them by over 34 kJ/mol, in one whole spin. That functional also gave the harmonic vibrations (by finite differences), the dipoles, the Mayer bond orders and the Hirshfeld charges, whose free atoms are spherical, spin-restricted Hartree–Fock ones.", "energies": "Single points on those structures in def2-TZVPD, with no counterpoise correction. ωB97M-V is the main method, and each molecule has the spin that is lowest in it. Open shells are unrestricted, and so is a singlet saddle, pair's complex or molecule with a partly filled d shell, where ωB97X-D3(BJ) finds that lower. Those states were tested for stability only in that functional, from which the others start. The d⁰ molecules of Cr, Ru and Os were tested too, unless a doubt says otherwise, but are taken as open shells only where all four functionals prefer that by 8 kJ/mol or more, since exact exchange favours it. Other singlet molecules are restricted and untested. r²SCAN has no exact exchange, and usually puts barriers too low. Spin–orbit coupling is left out, but for the levels of free O, OH and halogen atoms, which are from separate first-order PBE0 runs in our DFT code.", "CCSD(T)": "On restricted Hartree–Fock orbitals with a frozen core, in def2-TZVPP, plus MP2's change on going to def2-QZVPP. It isn't extrapolated to a complete basis. Transition metals' outer s and p shells, and the d shells of Ga to Br and In to I, are correlated in these valence bases with no counterpoise correction, which overbinds their saddles and complexes (by up to 26 kJ/mol, or 39%, in a few tests in MP2).", "thermal_terms": "Ideal gases at 1 bar, of rigid rotors with unscaled harmonic vibrations, each in one conformer. The entropy of modes under about 100 cm⁻¹ is damped by Grimme's formula. All the methods share these terms.", "rates": "Transition-state theory from the free reactants over each saddle, with Eckart's tunnelling. That is in series with their meeting, as hard spheres 5 Å across, and with the products' parting, by detailed balance with such a meeting (or for a single product, with its falling apart at kT/h). They're forward rates, in the limit of high pressure, with any complex in a steady state. An error of 10 kJ/mol changes one eightfold at 300 °C. The shared entropies' error can be tenfold too, and isn't in the spread."}, "known_errors": ["Against measurements on small molecules, ωB97M-V missed three of our five marks. Its reaction enthalpies are off by 7 kJ/mol on average (8%) in 27 cases with no transition metal, which passed, and by 20 (24%) in 14 with one, which missed. Its 16 rates of abstraction are off threefold on average, which passed. Its 12 other rates are off twentyfold, and their changes between like cases by 106%, which missed. The worst are its only two of transition metals: Ti(NMe2)4 with NH3 is ten million times too slow, for no known reason, and Fe(CO)4 with H2, which changes spin, 20,000 times too fast. Its 20 activation energies are off by 7 kJ/mol (42%), which missed. In that order CCSD(T), which lacks that Ti case, is off by 6%, 16%, elevenfold, eightfold and 21%. Four more cases have no calculated rate. Nearly all the rates are of silanes and germanes, and none is of Mo, W, Ru, Rh or Ir, nor of an exchange between centres, a silylation, an addition to an oxo or a transfer of O.", "In 47 random cases with a rate, most of them small, a separate search from other random starts gave one over ten times higher in 1 (2%), by 300,000 times, and over ten times lower in 2.", "DFT refines only the potential's lowest saddle for a stage, unless that fails. "], "molecules": {"MoCp(CO)2(NO)": {"spin": "singlet", "reacting_bonds": ["Mo–C 2.34 Å, order 0.40; summed over that group's 5 donor atoms, 1.78"], "charges_e": ["Mo +0.36"], "dipole_D": 3.64, "symmetry_number": 1}, "HCl": {"spin": "singlet", "reacting_bonds": ["H–Cl 1.28 Å, order 0.99"], "dipole_D": 1.26, "symmetry_number": 1}, "MoCl(CO)2(NO)": {"spin": "singlet", "reacting_bonds": ["Mo–Cl 2.31 Å, order 0.88"], "charges_e": ["Mo +0.47"], "dipole_D": 0.83, "symmetry_number": 1}, "CpH": {"spin": "singlet", "reacting_bonds": ["H–C 1.11 Å, order 0.92"], "dipole_D": 0.49, "symmetry_number": 2}}, "reaction_enthalpy_at_298_K_kJ_mol": {"ωB97M-V": 104.3, "PW6B95-D3(BJ)": 102.8, "PBE0-D3(BJ)": 97.9, "r²SCAN-D4": 90.2, "CCSD(T)": 115.1, "range": "24.9 kJ/mol, 24% of their mean size", "signs": "agree"}, "of_which_zero_point_kJ_mol": 6.1, "ωB97M-V_reaction_free_energy_at_1_bar_kJ_mol": {"100 °C": 90.0, "200 °C": 86.2, "300 °C": 82.6, "400 °C": 79.1}, "paths": [{"whole_spin": "singlet", "tries": 152, "path": "The lowest found. A lower one may exist.", "stages": [{"saddle_between": "the reactants' complex and the products' complex, by descents on the potential, whose saddle is like this one", "imaginary_mode_cm-1": "1164i", "enthalpy_over_the_free_reactants_at_298_K_kJ_mol": {"ωB97M-V": 112.4, "PW6B95-D3(BJ)": 105.3, "PBE0-D3(BJ)": 97.9, "r²SCAN-D4": 87.7, "range": "24.7 kJ/mol, 24% of their mean size", "signs": "agree"}, "of_which_zero_point_kJ_mol": -2.9, "entropy_at_298_K_J_mol_K": -153.4, "parting": ["Mo–C 2.42 Å, order 0.31; summed over that group's 5 donor atoms, 1.42", "H–Cl 1.63 Å, order 0.44"], "forming": ["Mo–Cl 3.05 Å, order 0.35", "H–C 1.33 Å, order 0.46"], "charge_on_the_first_reactants_atoms_e": 0.26, "structure_Å": "Mo 0.00 0.00 0.00; C -2.30 0.96 -0.37; H -3.08 1.57 -0.85; C -1.85 1.29 0.99; H -1.70 2.30 1.37; C -1.70 0.11 1.71; H -1.37 0.03 2.75; C -2.03 -1.00 0.85; H -1.98 -2.06 1.13; C -2.38 -0.50 -0.40; H -2.69 -1.09 -1.26; C 1.51 1.34 0.05; O 2.38 2.07 0.13; C 0.88 -0.82 -1.62; O 1.38 -1.33 -2.51; N 0.91 -1.08 1.04; O 1.46 -1.80 1.77; Cl -0.33 1.92 -2.35; H -1.45 1.42 -1.28"}], "lowest_complexes_found": [{"what": "the products' complex", "enthalpy_over_the_free_reactants_at_298_K_kJ_mol": {"ωB97M-V": 20.4, "PW6B95-D3(BJ)": 22.2, "PBE0-D3(BJ)": 14.2, "r²SCAN-D4": 9.1, "range": "13.1 kJ/mol, 80% of their mean size", "signs": "agree"}, "entropy_at_298_K_J_mol_K": -138.5, "parting": ["Mo–C 2.44 Å, order 0.40; summed over that group's 5 donor atoms, 0.79", "H–Cl 4.93 Å, order 0.00"], "forming": ["Mo–Cl 2.39 Å, order 0.83", "H–C 1.10 Å, order 0.92"], "charge_on_the_first_reactants_atoms_e": 0.27}]}], "rates": {"°C": [100, 200, 300, 400], "log10_rate_constant_cm3_per_molecule_and_s": {"ωB97M-V": [-29.9, -26.5, -24.3, -22.7], "PW6B95-D3(BJ)": [-29.1, -25.8, -23.7, -22.2], "PBE0-D3(BJ)": [-28.2, -25.2, -23.2, -21.7], "r²SCAN-D4": [-26.7, -24.0, -22.2, -20.9], "range": [3.2, 2.5, 2.1, 1.8]}, "ωB97M-V_log10_chance_per_collision": [-20.5, -17.2, -15.0, -13.4], "ωB97M-V_limited_at_300_°C_by": "a saddle", "ωB97M-V_tunnelling_factor_at_the_highest_saddle": [1.9, 1.5, 1.3, 1.2]}, "run_times": ["search over shapes, conformers and spins, with the learned potential OrbMol-v2, 4 runs (2 to 17 atoms): 10 to 121 s each on 4 vCPUs (AMD EPYC).", "ωB97X-D3(BJ) relaxations and vibrations, and single points in four functionals, in PySCF (17 atoms): 5,195 s on 8 vCPUs (AMD EPYC).", "ωB97X-D3(BJ) relaxations and vibrations, and single points in four functionals, in PySCF, 2 runs (2 to 11 atoms): 8 to 154 s each on 4 vCPUs (AMD EPYC).", "ωB97X-D3(BJ) relaxations and vibrations, and single points in four functionals, in PySCF (8 atoms): 3,765 s on 16 vCPUs (AMD EPYC).", "search for a reaction's path, with the learned potential OrbMol-v2, 2 runs (19 atoms): 794 to 924 s each on 16 vCPUs (AMD EPYC).", "ωB97X-D3(BJ) saddle search and vibrations, and single points in four functionals, in PySCF (19 atoms): 1,420 s on 16 vCPUs (AMD EPYC).", "ωB97X-D3(BJ) relaxation of a complex, its vibrations, and single points in four functionals, in PySCF (19 atoms): 3,173 s on 16 vCPUs (AMD EPYC).", "CCSD(T) in a triple-zeta basis, and MP2 in that and a quadruple-zeta one, in PySCF (17 atoms): 10,282 s on 32 vCPUs (AMD EPYC).", "CCSD(T) in a triple-zeta basis, and MP2 in that and a quadruple-zeta one, in PySCF (2 atoms): 4 s on 4 vCPUs (AMD EPYC).", "CCSD(T) in a triple-zeta basis, and MP2 in that and a quadruple-zeta one, in PySCF (8 atoms): 1,161 s on 16 vCPUs (AMD EPYC).", "CCSD(T) in a triple-zeta basis, and MP2 in that and a quadruple-zeta one, in PySCF (11 atoms): 295 s on 8 vCPUs (AMD EPYC)."]}